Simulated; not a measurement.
{"property": "structure and energy of a dislocation's core", "host": "ZnTe", "host_structure": "zinc-blende", "dislocation": "perfect 60° dislocation", "burgers_vector": "1/2⟨110⟩, 4.32 Å long", "line": "⟨110⟩", "glide_plane": "{111}", "form": "Te core: a bonding that the learned potential proposed; Zn core: a bonding that the learned potential proposed, split or spread over 8 Å", "series": "The perfect 60° dislocation by host and by form, and the dislocations of ZnTe.", "cell": "A periodic cell of 288 atoms, 8.6 Å long along the line, has two straight dislocations of opposite sign. Each lies 20 Å from the nearest other, and the cell was strained to cancel its mean stress, except along the line. They were begun undissociated, and the cell is too small for widely split partials. The two cores are chemically unlike, and can carry opposite charges, which shifts each one's electrostatic potential.", "method": "Plane-wave PAW DFT, at 0 K, with no vibrations or spin–orbit coupling. Every run has a cutoff of 330 eV (the middle of its fade, and below the program's default for many elements), with the DFT code's larger frozen core for Te, and Gaussian smearing of 0.01 eV. r²SCAN relaxed the structures, at its own lattice. The values in HSE06 and a dielectric-dependent r²SCAN hybrid (12.7% exact exchange, which is 1/ε∞ in r²SCAN) are single points on those. Each supercell's energy follows the DFT code's search for lower electronic states, magnetic ones included. Forces are under 0.005 eV/Å on a 1×1×2 k-mesh that is shifted by a quarter step. The final energies and bands are on Γ-centred meshes, of 1×1×6 in r²SCAN, and 1×1×4 in HSE06 and the dielectric-dependent r²SCAN hybrid.", "search": "Classical potentials, fitted to other crystals of this sort or to this one, relaxed 9527 starts from elasticity, some after heating. DFT relaxed 4 of their low or well-known forms. The learned potential PET-MAD then relaxed 480 random leaps from the lowest, and DFT relaxed 3 of its other forms. Any that then split widely, glided or reacted with its partner is left out, though it may be lower. Only neutral, stoichiometric cells of this period were tried.", "definition": "Energies are for each Å of one dislocation, as the mean of the two. The excess is over the same atoms in the perfect crystal, and depends on this cell. The core's energy is that less the array's anisotropic elastic energy, such that a lone dipole of width d along x has 2 E_core + 2 K ln(d/b). So it depends on the choice of b as the core's radius. The excess volume is the cell's over the crystal's for the same atoms, at the crystal's length along the line. Forms are compared by the core's energy, with r²SCAN's elastic energies in every method.", "known_errors": "This kind of calculation missed its check against measurements. Only 4 of 11 HSE06 level depths were within a factor of 1.5 (median error 61%), and those of partials in CdTe, ZnSe and GaN, which charge each other in these cells, were 680–850% too deep. r²SCAN matched 9 of 11 imaged forms, no better than guessing, missing AlN's edge and GaN's mixed core. Two spacings in CdTe were 1% and 11% too wide. Energies and bond lengths are unchecked. For the lowest forms of 12 partials and Lomer dislocations, a cell with 1.8 times the atoms changed the core's energy by 0.005 eV/Å (2%) on average, and the array's HSE06 gap by 0.05 eV (5%). Split and metallic cores can change several times as much. In 19 random cases, twice as many leaps from another seed found a lower form twice, by up to 0.015 eV/Å (4%), and once missed the first search's, by 0.07 eV/Å (12%). In 58 tests of r²SCAN, PBEsol and RPBE on small cells, these settings gave forces within 0.5% of those at 600 eV with the default cores.", "doubts": ["Some of these results are doubtful; see the notes after them."], "excess_energy_eV_per_ang": {"r²SCAN": 0.705, "HSE06": 0.688, "dielectric-dependent r²SCAN hybrid": 0.72}, "in_r²SCAN": {"prefactor_K_eV_per_ang": 0.302, "excess_volume_ang3_per_ang": 2.9, "crystal": {"lattice_ang": {"a": 6.115}, "stiffness_GPa": {"C11": 72, "C12": 39, "C44": 34}}}, "forms": {"energy_over_r²SCAN's_lowest_form_eV_per_ang": {"Te core: a bonding that the learned potential proposed; Zn core: a bonding that the learned potential proposed, split or spread over 8 Å": {"r²SCAN": 0.0, "HSE06": 0.0, "dielectric-dependent r²SCAN hybrid": 0.0}, "another bonding, which relaxed from the start 'shuffle set, reconstructed'": {"r²SCAN": 0.008, "HSE06": 0.009, "dielectric-dependent r²SCAN hybrid": 0.009}}, "caution": "Some of these results are doubtful; see the notes after them.", "starts_that_gave_no_form_of_their_own": {"shuffle set, with a fivefold column": "The two dislocations glided towards each other."}, "notes_on_the_results": {"caution": ["The forms' two cores ended from 21 to 24 Å apart along x. The elastic term makes up for that only roughly: one 60° core of Si differed by 0.06 eV/Å (18%) between 17 and 21 Å."]}}, "Kohn_Sham_levels": {"about": "In eV above the perfect crystal's valence edge, as the potential at the atoms farthest from the cores places it, and at the mesh's k-points. They include the shifts from the array's strain. Where has_gap is false, bands overlap or are partly filled. bands has up to four filled and four empty ones that reach into the gap (in a magnetic cell each is one spin's), each as its lowest and highest level, its filling, and at its end nearest mid-gap its shares within 2.3 bonds of the Te core and the Zn core (where an even spread gives 0.13).", "r²SCAN": {"crystal's_gap": 1.8, "highest_filled_level": 0.48, "lowest_empty_level": 1.52, "has_gap": true}, "HSE06": {"crystal's_gap": 2.24, "highest_filled_level": 0.5, "lowest_empty_level": 1.96, "has_gap": true, "bands": [[-0.08, 0.08, 1.0, 0.84, 0.0], [-0.08, 0.21, 1.0, 0.59, 0.01], [0.16, 0.25, 1.0, 0.51, 0.02], [0.23, 0.5, 1.0, 0.64, 0.01], [1.96, 2.29, 0.0, 0.05, 0.43], [2.09, 2.6, 0.0, 0.04, 0.49]]}, "dielectric-dependent r²SCAN hybrid": {"crystal's_gap": 2.5, "highest_filled_level": 0.5, "lowest_empty_level": 2.19, "has_gap": true}}, "structure_in_r²SCAN": {"about": "z is along the line, and y normal to {111}. The atoms nearest to a core are given as element, x, y and z in Å from its middle, and Löwdin charge in e (less the cell's mean). Atoms count as bonded within 1.2 times the crystal's bond, and like ones that share no unlike neighbour within 1.22 times their covalent radii's sum and 1.4 bonds (1.5 if both lack a neighbour). A core is named after the element of most of its oddly bonded atoms.", "cell_ang": [[20.07, -21.22, -1.04], [25.07, 21.22, 0.91], [0.0, 0.0, 8.65]], "Te core": {"period_ang": 4.32, "in_8.65_ang_of_line": {"rings_of_3_4_5_or_7_atoms": {"4": 2}, "atoms_without_their_four_usual_neighbours": {"Te bonded to 3 Zn": 2}}, "shortest_and_longest_bonds_ang": {"Zn–Te": [2.58, 2.87]}, "least_and_greatest_bond_angle_deg": [77, 145], "least_and_greatest_Voronoi_volume_percent_over_the_crystal's": [-8.1, 22.5], "electron's_potential_energy_around_it_over_the_far_atoms'_eV": 0.26, "atoms": ["Zn 1.14 -0.01 7.15 1.03", "Zn 1.14 -0.01 2.83 1.03", "Te -0.92 1.70 1.85 -1.03", "Te -0.92 1.70 6.18 -1.03", "Te 1.87 -1.43 0.73 -0.98", "Te 1.88 -1.43 5.05 -0.98", "Te -2.66 -1.60 6.76 -1.04", "Te -2.66 -1.60 2.44 -1.04", "Te 2.42 2.20 7.94 -1.11", "Te 2.42 2.20 3.61 -1.11", "Zn 1.22 3.11 1.47 1.05", "Zn 1.23 3.11 5.79 1.05", "Zn -2.12 2.65 3.97 1.05", "Zn -2.12 2.65 8.30 1.05", "Zn -4.02 -0.95 0.25 1.04", "Zn -4.02 -0.95 4.57 1.04", "Zn 1.43 -4.13 5.07 1.03", "Zn 1.43 -4.13 0.74 1.03", "Zn 4.54 -0.72 0.92 1.03", "Zn 4.54 -0.72 5.25 1.03", "Zn -2.52 -4.17 6.94 1.03", "Zn -2.52 -4.18 2.62 1.03", "Te -4.55 1.75 8.55 -1.06", "Te -4.55 1.75 4.22 -1.06"]}, "Zn core": {"period_ang": 8.65, "in_8.65_ang_of_line": {"rings_of_3_4_5_or_7_atoms": {}, "atoms_without_their_four_usual_neighbours": {"Te bonded to 3 Zn": 3, "Zn bonded to 3 Te": 5}}, "shortest_and_longest_bonds_ang": {"Zn–Te": [2.52, 2.86]}, "least_and_greatest_bond_angle_deg": [89, 145], "least_and_greatest_Voronoi_volume_percent_over_the_crystal's": [-6.6, 28.4], "electron's_potential_energy_around_it_over_the_far_atoms'_eV": -0.24, "atoms": ["Te -0.13 -0.29 5.67 -1.03", "Te 1.14 0.02 1.59 -1.03", "Zn -0.06 1.16 3.55 1.00", "Zn -1.62 1.04 7.28 1.00", "Zn -1.62 -2.40 5.02 1.05", "Zn 1.74 -2.37 2.45 1.05", "Te -0.72 3.47 7.88 -1.03", "Zn 1.85 -3.06 6.89 1.02", "Te -0.53 -3.56 2.90 -1.06", "Zn 3.53 1.05 1.85 1.04", "Zn -1.76 -3.28 0.72 1.02", "Te -0.61 3.69 3.55 -1.04", "Te -0.61 -3.70 7.13 -1.06", "Te -3.94 -0.09 3.22 -1.05", "Te -4.04 0.03 7.62 -1.06", "Zn 4.18 1.20 6.21 1.00", "Te 2.99 -3.36 4.61 -1.03", "Te 3.08 -3.47 0.44 -1.05", "Zn 1.96 4.45 8.10 1.03", "Te 3.29 3.64 5.95 -1.04", "Zn -1.99 4.48 5.72 1.03", "Zn -2.03 4.47 1.34 1.04", "Te 3.34 3.68 1.64 -1.04", "Zn 1.95 4.58 3.70 1.03", "Te 4.98 0.14 4.01 -1.05", "Te 5.01 0.15 8.45 -1.05"]}}, "notes_on_the_results": {"doubts": ["A core is split or spread over 8 Å, so its parts lie nearer to the other dislocation than its middle does, and its energy depends on this cell more than a compact one's."]}, "run_times": ["r²SCAN relaxations of a clean dipole's atoms and cell, in the DFT code, 2 runs (288 atoms): 43 to 55 s each on one H100.", "r²SCAN single point of a clean dipole, with a search for lower electronic states, in the DFT code (288 atoms): 26 s on one H200.", "HSE06 single point of a clean dipole, with a search for lower electronic states, in the DFT code (288 atoms): 54 s on one H200.", "dielectric-dependent r²SCAN hybrid single point of a clean dipole, with a search for lower electronic states, in the DFT code (288 atoms): 83 s on one H200.", "r²SCAN relaxations of a clean dipole's atoms and cell, in the DFT code, 4 runs (288 atoms): 37 to 70 s each on one H200.", "a search for other forms of the cores, with the learned potential PET-MAD, 3 runs (288 atoms): 348 to 590 s each on 16 vCPUs (AMD EPYC, Intel Xeon).", "r²SCAN single point of the perfect supercell, with a search for lower electronic states, in the DFT code (288 atoms): 27 s on one H200.", "HSE06 single point of the perfect supercell, with a search for lower electronic states, in the DFT code (288 atoms): 41 s on one H200.", "dielectric-dependent r²SCAN hybrid single point of the perfect supercell, with a search for lower electronic states, in the DFT code (288 atoms): 61 s on one H200."]}